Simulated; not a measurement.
{"property": "local vibrational modes of a defect", "host": "wurtzite GaN", "formula": "GaN", "defect": "Si on a site of Ga paired with a vacancy of Ga", "symbol": "Si_Ga–v_Ga", "charge": "-1", "space_group_of_the_host": "P6_3mc", "series": ["Local modes of Si on a site of Ga paired with another defect, in wurtzite GaN", "Local modes of Si_Ga–v_Ga in wurtzite GaN, by charge", "Local modes of Si_Ga–v_Ga(-1) across hosts"], "method": "Every value is calculated by DFT, and not measured, in the plane-wave PAW program VASP 6.6.1, and is in the meta-GGA r²SCAN unless it's under another method's name. The cell has 72 sites, on the lattice of r²SCAN in our DFT code, with one mean-value k-point, a cutoff of 500 eV and the PAW files Ga_d_GW, N_GW_new and Si. Its charge has a uniform background, and its forces no correction for that. Each run began with a rough one in PBEsol, from neutral atoms, whose mismatch in charge can set off a BRMIX warning there. The form and spin that it starts from were the lowest at this charge in HSE06, in a search of many sites, shapes and spins in our DFT code, on an earlier build, in which this charge is stable for some Fermi levels. That leaves out states whose carrier spreads into the host's bands. Such a search misses a lower form in about 4% of cases. r²SCAN relaxed that start, and moved the light atom (Si#1) by ±0.02 Å along three axes. The other force constants began as the perfect supercell's in r²SCAN, with guessed springs for new bonds. Those that a local mode needs were then calculated, by further moves along it, until at least 95% of it lay along calculated moves. That analysis is by our own code. To compare methods, the screened hybrid HSE06 and the GGAs PBEsol and RPBE were each set to relax the defect in that cell, and to move it there along the highest of those modes, up to three (only the highest of a degenerate set), allowing for a small change in their shape. All keep that one lattice. Each method's own would change its values. There is no dispersion term, spin–orbit coupling, temperature or zero-point expansion of the lattice.", "lab_check": "For modes of heavier atoms, r²SCAN passed a check against 45 measured lines in semiconductors, with none in an oxide. It found no mode for one. Its harmonic values of the rest were 2.0% off on average and 9% at worst, and its changes between defects in one host were 8% off, with the right sign in 269 of the 270 that were over 3%. HSE06 was about 2% off, and PBEsol and RPBE 3 to 4% too low. Over both H and heavier atoms, 45 isotope shifts were 4.6% off. Most of the measured lines were read in abstracts, reviews and tables, and no mode in a gap of the host's bands was among them.", "known_error": "In 95 defects in oxides, nitrides and other crystals with wide gaps, a cell of about twice this size changed local modes by 0.5% on average and 2.6% at most, but for one that relaxed otherwise. A 2×2×2 k-mesh changed those of about 120 defects by 0.2% on average and 3% at most. Harder PAW files at 950 eV changed 115 defects' modes by 0.5% on average and 7% at most. Moving every atom changed three defects' by at most 0.2%. A mode near a band's edge can count as local in one cell and not in another, and one can be missed if it's weakly localised, above all in a gap, or if it lies mostly on a displaced neighbour. Under 1,000 cm⁻¹ HSE06's values, which come from its forces, are now and then rough. ", "definitions": "A local mode here lies outside the perfect crystal's phonon bands (over 1% above their top, or in a gap and 2.5% clear of them), and has at least 30% of its kinetic energy on the light atoms and their neighbours. The defect's other atoms may have modes of their own, which are given apart, and only where they were calculated and lie over 2% above the bands. The point group is that of the atoms within about 3 Å of the defect, to 0.05 Å. Modes that it makes degenerate are given as one, at their mean, since the cell's shape and its k-points can split them, and can lower the point group too. Wavenumbers are harmonic unless they're called anharmonic, and are for each element's commonest isotope. Whether a mode shows in infrared absorption or Raman scattering isn't calculated. A light atom's force constants and own wavenumbers are with every other atom held, along its three principal axes, and aren't lines of a spectrum. Its quartiles are those of the wavenumbers among which its kinetic energy along that axis is shared once all atoms move. Inside the host's bands these are rough, since they rest mostly on the perfect crystal's force constants, and are no sharp lines. A small v is a vacancy.", "notes": ["The calculated moves show that the defect has a further mode above the host's bands. It has no value here, as it lies mostly on other atoms, or wasn't calculated in full.", "PBEsol has no values, as its electrons didn't keep one state with a gap.", "RPBE has no values, as its electrons didn't keep one state with a gap."], "structure_in_r²SCAN": {"shape": "One Si lies on a 4-fold site of Ga, with 4 N at 1.69 to 1.80 Å. A 4-fold site of Ga is empty, 3.18 Å from the Si.", "point_group": "C1", "atoms_Å": {"Si#1": "0.000 0.000 0.000", "N#2": "-1.426 -0.662 -0.626", "N#3": "1.482 -0.837 -0.568", "N#4": "0.032 0.004 1.801", "N#5": "0.073 1.713 -0.555", "N#6": "-1.582 -2.784 2.093", "N#7": "0.136 -3.781 -0.681", "Ga#8": "-1.536 -0.929 -2.509", "Ga#9": "-3.092 -0.022 0.022", "N#10": "-3.339 -3.792 -0.690"}, "largest_force_left_eV/Å": 0.008}, "electrons_in_r²SCAN": {"net_spin_μB": 1, "moments_in_the_atoms'_spheres_μB": {"N#7": 0.07, "N#10": 0.54}, "least_gap_within_one_spin_at_the_k_point_eV": 0.32, "energies_of_other_net_spins_above_it_unrelaxed_eV": {"3 μB": 2.83}}, "top_of_the_host's_phonon_bands_in_r²SCAN": "742 cm⁻¹, from the force constants of a perfect cell of 156 sites. Those lack the long-range field of the longest longitudinal optical waves, which may lie higher, or in a gap. Without that field a gap among the optical bands can also close, and a mode in it then isn't listed.", "local_modes": [{"r²SCAN_wavenumber_cm⁻¹": 935, "degeneracy": 1, "lies": "26% above the host's phonon bands", "motion": "It mainly stretches N#2–Si#1.", "shares_of_its_kinetic_energy": {"N#2": 0.72, "Si#1": 0.24}, "moves_for_a_longest_of_1": {"Si#1": "0.35 0.15 0.16", "N#2": "-0.87 -0.28 -0.40", "N#5": "-0.01 0.05 -0.02"}, "changes_of_bonds_with_those_moves": {"Si#1–N#2": 1.4, "Si#1–N#3": -0.17, "Si#1–N#4": -0.15}, "direction_of_Si#1's_move": "68° from the c axis", "isotopes_in_r²SCAN": [{"change": "³⁰Si in place of ²⁸Si at Si#1", "wavenumber_cm⁻¹": 928, "shift_cm⁻¹": -7.4}, {"change": "¹⁵N in place of ¹⁴N at N#2", "wavenumber_cm⁻¹": 912, "shift_cm⁻¹": -22.6}], "by_method_cm⁻¹": {"r²SCAN": 935, "HSE06": 939}, "methods'_range_as_%_of_their_mean": 0.5}, {"r²SCAN_wavenumber_cm⁻¹": 761, "degeneracy": 1, "lies": "3% above the host's phonon bands, but so near them that the longest longitudinal optical waves, which the cell lacks, may reach it", "motion": "It's mostly a motion of other atoms, with under a tenth of its kinetic energy on Si#1.", "shares_of_its_kinetic_energy": {"N#3": 0.32, "N#4": 0.2, "N#5": 0.12, "Si#1": 0.07, "N#6": 0.06, "N#2": 0.03}, "moves_for_a_longest_of_1": {"Si#1": "-0.31 0.00 -0.14", "N#2": "-0.28 -0.03 -0.01", "N#3": "0.90 -0.38 -0.23", "N#4": "0.10 0.00 0.79", "N#5": "0.17 0.57 -0.07", "N#6": "0.14 0.42 0.03", "N#7": "0.00 0.02 -0.15", "Ga#9": "0.06 -0.02 -0.03"}, "changes_of_bonds_with_those_moves": {"Si#1–N#3": 1.2, "Si#1–N#4": 0.94, "Si#1–N#5": 0.55}, "isotopes_in_r²SCAN": [{"change": "³⁰Si in place of ²⁸Si at Si#1", "wavenumber_cm⁻¹": 759, "shift_cm⁻¹": -1.9}], "by_method_cm⁻¹": {"r²SCAN": 761, "HSE06": 767}, "methods'_range_as_%_of_their_mean": 0.8}, {"r²SCAN_wavenumber_cm⁻¹": 750, "degeneracy": 1, "lies": "1% above the host's phonon bands, but so near them that the longest longitudinal optical waves, which the cell lacks, may reach it", "motion": "It mainly stretches N#5–Si#1.", "shares_of_its_kinetic_energy": {"N#5": 0.33, "Si#1": 0.13, "N#7": 0.1, "N#3": 0.07, "N#6": 0.05}, "moves_for_a_longest_of_1": {"Si#1": "0.12 -0.43 0.02", "N#2": "-0.12 0.04 0.16", "N#3": "-0.36 0.21 0.19", "N#4": "-0.05 0.09 -0.06", "N#5": "0.20 0.97 -0.13", "N#6": "-0.16 0.35 0.00", "N#7": "0.32 0.35 0.27"}, "changes_of_bonds_with_those_moves": {"Si#1–N#3": -0.75, "Si#1–N#5": 1.38}, "isotopes_in_r²SCAN": [{"change": "³⁰Si in place of ²⁸Si at Si#1", "no_value": "It then mixes with other modes, or no longer counts as local."}, {"change": "¹⁵N in place of ¹⁴N at N#5", "no_value": "It then mixes with other modes, or no longer counts as local."}], "by_method_cm⁻¹": {"r²SCAN": 750, "HSE06": 761}, "methods'_range_as_%_of_their_mean": 1.4}, {"r²SCAN_wavenumber_cm⁻¹": 454, "degeneracy": 1, "lies": "in the gap between the host's phonon bands, from 342 to 538 cm⁻¹", "shares_of_its_kinetic_energy": {"N#2": 0.35, "Si#1": 0.22, "N#4": 0.1, "N#3": 0.08, "Ga#8": 0.07, "Ga#9": 0.07}, "moves_for_a_longest_of_1": {"Si#1": "0.41 0.35 0.13", "N#2": "0.44 -0.71 0.55", "N#3": "0.37 0.32 0.01", "N#4": "0.39 0.31 0.14", "N#5": "-0.01 0.22 -0.07", "N#6": "0.01 0.01 -0.14", "N#7": "-0.07 0.05 0.02", "Ga#8": "-0.04 0.00 -0.20", "Ga#9": "-0.19 0.08 0.03"}, "changes_of_bonds_with_those_moves": {"Si#1–N#2": 0.24}, "direction_of_Si#1's_move": "77° from the c axis", "isotopes_in_r²SCAN": [{"change": "³⁰Si in place of ²⁸Si at Si#1", "wavenumber_cm⁻¹": 451, "shift_cm⁻¹": -3.4}, {"change": "¹⁵N in place of ¹⁴N at N#2", "wavenumber_cm⁻¹": 449, "shift_cm⁻¹": -5.3}]}, {"r²SCAN_wavenumber_cm⁻¹": 410, "degeneracy": 1, "lies": "in the gap between the host's phonon bands, from 342 to 538 cm⁻¹", "shares_of_its_kinetic_energy": {"Si#1": 0.39, "N#3": 0.1, "N#5": 0.09, "N#2": 0.07, "N#4": 0.04, "N#6": 0.04, "N#7": 0.02, "Ga#9": 0.02}, "moves_for_a_longest_of_1": {"Si#1": "0.71 -0.61 0.35", "N#2": "0.29 0.50 -0.06", "N#3": "0.42 -0.59 0.12", "N#4": "0.25 -0.32 0.26", "N#5": "0.45 -0.44 0.24", "N#6": "0.01 0.03 0.42", "N#7": "0.30 -0.16 -0.10", "Ga#8": "-0.05 -0.04 -0.08", "Ga#9": "-0.15 -0.01 0.03", "N#10": "-0.16 -0.07 -0.07"}, "changes_of_bonds_with_those_moves": {"Si#1–N#3": -0.17, "Si#1–N#5": 0.19}, "direction_of_Si#1's_move": "69° from the c axis", "isotopes_in_r²SCAN": [{"change": "³⁰Si in place of ²⁸Si at Si#1", "wavenumber_cm⁻¹": 404, "shift_cm⁻¹": -5.8}]}, {"r²SCAN_wavenumber_cm⁻¹": 404, "degeneracy": 1, "lies": "in the gap between the host's phonon bands, from 342 to 538 cm⁻¹", "shares_of_its_kinetic_energy": {"Si#1": 0.44, "N#4": 0.13, "N#3": 0.09, "N#5": 0.05, "Ga#8": 0.02}, "moves_for_a_longest_of_1": {"Si#1": "0.34 -0.20 -0.92", "N#2": "0.01 -0.18 -0.16", "N#3": "0.31 -0.21 -0.50", "N#4": "0.27 0.00 -0.71", "N#5": "0.14 -0.06 -0.45", "N#6": "0.00 -0.02 -0.07", "N#7": "-0.07 0.06 0.06", "Ga#8": "0.06 0.05 0.13", "Ga#9": "-0.08 0.03 0.01", "N#10": "0.10 0.06 0.05"}, "changes_of_bonds_with_those_moves": {"Si#1–N#3": -0.15, "Si#1–N#4": 0.21}, "direction_of_Si#1's_move": "23° from the c axis", "isotopes_in_r²SCAN": [{"change": "³⁰Si in place of ²⁸Si at Si#1", "wavenumber_cm⁻¹": 398, "shift_cm⁻¹": -6.2}]}], "modes_above_the_bands_on_the_defect's_other_atoms": [{"r²SCAN_wavenumber_cm⁻¹": 782, "atom_with_the_largest_share": "N (38%), 3.8 Å from the nearest light atom, with Ga at 1.86 Å, Ga at 1.86 Å and Ga at 1.86 Å"}, {"r²SCAN_wavenumber_cm⁻¹": 774, "atom_with_the_largest_share": "N (30%), 3.8 Å from the nearest light atom, with Ga at 1.86 Å, Ga at 1.86 Å and Ga at 1.86 Å"}], "light_atoms_in_r²SCAN": [{"atom": "Si#1", "neighbours_Å": {"N#2": 1.692, "N#3": 1.794, "N#4": 1.802, "N#5": 1.802}, "principal_axes": [{"axis": "-0.88 -0.29 -0.38", "force_constant_eV/Å²": 38.9, "own_wavenumber_cm⁻¹": 615, "quartiles_cm⁻¹": [340, 450, 770]}, {"axis": "-0.48 0.46 0.75", "force_constant_eV/Å²": 27.7, "own_wavenumber_cm⁻¹": 519, "quartiles_cm⁻¹": [400, 400, 660]}, {"axis": "0.04 -0.84 0.54", "force_constant_eV/Å²": 25.6, "own_wavenumber_cm⁻¹": 499, "quartiles_cm⁻¹": [340, 410, 600]}]}], "bonds_by_method_Å": {"Si#1–N#2": {"r²SCAN": 1.692, "HSE06": 1.692}}, "host_crystal": {"primitive_cell_Å": ["3.1839 0.0000 0.0000", "-1.5920 2.7574 0.0000", "0.0000 0.0000 5.1846"], "supercell_matrices": {"72 sites": [[-2, 1, 1], [2, -1, 1], [3, 3, 1]]}}, "run_times": ["r²SCAN relaxation, force constants and local modes, in VASP, in the small cell (71 atoms): 16,966 s on 16 vCPUs (Intel Xeon).", "HSE06 relaxation and displacements, in VASP, in the small cell (71 atoms): 8,720 s on 32 vCPUs (Intel Xeon).", "PBEsol relaxation and displacements, in VASP, in the small cell (71 atoms): 1,439 s on 16 vCPUs (Intel Xeon).", "RPBE relaxation and displacements, in VASP, in the small cell (71 atoms): 2,081 s on 16 vCPUs (Intel Xeon).", "r²SCAN single point at another spin, in VASP, in the small cell (71 atoms): 317 s on 16 vCPUs (AMD EPYC)."]}